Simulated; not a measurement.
{"formula": "RuOF3", "space_group": "P2_12_12_1", "property": "effective masses", "method": {"name": "r²SCAN without spin–orbit coupling or phonons, as the bare bands' conductivity masses, averaged over each edge's carriers at 300 K", "program": "The DFT code and BoltzTraP2 26.3.1", "known_error": "We have no test on magnets or on bands as narrow as its electrons', whose masses depend strongly on the functional, and whose real carriers often hop as small polarons."}, "notes": ["A carrier's mass is the harmonic mean over directions.", "The distance to the next band is the least at one k-point, among the states within 0.1 eV of the edge.", "The moments are held in their order, which a real crystal may have lost at 300 K. Another order, even of nearly the same energy, can halve or double a heavy mass.", "Values are capped at 50 mₑ. A heavier mass is only rough, and the interpolation's noise can make it far too light.", "Coordinates of k are in the reciprocal axes of the conventional cell.", "The remaining notes are on the crystal's structure and ground state.", "r²SCAN can choose the wrong magnetic order, or give one to a crystal that really has none."], "caution": "Some of these results are doubtful; see the notes after them.", "structure": {"cell": {"a": 4.95, "b": 5.409, "c": 8.999}, "sites": [["Ru", "4a", 0.1444, 0.1319, 0.1419], ["O", "4a", 0.0161, 0.4042, 0.2432], ["F", "4a", 0.0351, 0.8699, 0.7439], ["F", "4a", 0.18, 0.6361, 0.4956], ["F", "4a", 0.2221, 0.1111, 0.5179]], "relaxed_in": "r²SCAN", "starting_structure": "a guess, made by putting other elements into another crystal's structure, and relaxing or resizing it with learned potentials"}, "values": {"electron_mass_mₑ": 9.1, "electron_masses_by_direction_mₑ": {"along c": 6.1, "along b": 11, "along a": 13}, "electron_density_of_states_mass_mₑ": 12, "effective_density_of_conduction_states_at_300_K_per_cm3": 9.9e+20, "conduction_bottom_at": "near k = (0.04, 0.26, 0)", "distance_to_the_next_conduction_band_of_its_spin_eV": 0.0, "hole_mass_mₑ": 1.4, "hole_masses_by_direction_mₑ": {"along b": 0.51, "along c": 7.7, "along a": "over 50"}, "hole_density_of_states_mass_mₑ": 5.4, "effective_density_of_valence_states_at_300_K_per_cm3": 3.1e+20, "valence_top_at": "zone-boundary point k = (0, 0.5, 0)", "distance_to_the_next_valence_band_of_its_spin_eV": 0.0}, "ground_state": {"method": "r²SCAN", "program": "dft", "energy_above_hull_meV_per_atom": 0, "magnetic_order": "antiferromagnetic"}, "notes_on_the_results": {"notes": ["Holes, whose edge lies at the zone-boundary point k = (0, 0.5, 0): 0.51 mₑ along b, 7.67 along c and 310 along a, with a harmonic mean of 1.42. Their density-of-states mass, with all bands and valleys, is 5.39 mₑ. At the edge's own wavevector, the next band of its spin lies 0.16 eV lower. Among the states within 0.1 eV of the edge, that vertical distance falls to zero.", "HSE06 puts the conduction bottom at zone-boundary point k = (0.5, 0.5, 0), so the electrons' masses may differ from these.", "The gap of these bands, 0.98 eV, is well under HSE06's, 2.38, so their edges may be other states than the real ones, or have other shapes.", "The remaining notes are on the crystal's structure and ground state.", "Without a U, the gap in r²SCAN of a compound with moments on an open d shell can be several times too narrow.", "The ground state leaves out spin–orbit coupling, which is strong on Ru, and can change or remove the moments, and with them the order and any gap."]}, "run_times": {"this_property": ["r²SCAN single point with band energies, 7 runs (20 atoms, 150 k-points, spin-polarised): from 26 s (bands at 1 k-point) to 90 s (bands at 320 k-points) on 16 vCPUs (AMD EPYC), summing to 6.4 min.", "BoltzTraP2, band interpolation and Boltzmann transport (20 atoms, 16 bands, 610 irreducible k-points): 39 s on 4 vCPUs (AMD EPYC).", "Together these used 1.8 vCPU-hours."]}}